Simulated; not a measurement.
{"formula": "LiGdSi2", "space_group": "Pnma", "property": "magnetic ground state among collinear orders", "method": {"name": "r²SCAN", "program": "dft", "known_error": "On compounds whose moments are Gd's in our tests, it told rightly whether a magnet has a net moment or is an antiferromagnet in 74 of 88, and gave a net moment to 14 of the 68 antiferromagnets. Its competing phases and elements may have used any of our builds. Put on one zero, their energies agreed within 0.13 meV per atom in nine of ten, but about one magnetic run in fifty ended in another state."}, "notes": ["The moments are spins alone, and a site's is that within a sphere whose radius is about 0.4 of its atom's shortest bond.", "A label such as Si2 counts that element's sites, in the structure's order.", "The polarisation is averaged over about 0.1 eV.", "r²SCAN can choose the wrong magnetic order in a metal."], "caution": "Some of these results are doubtful; see the notes after them.", "structure": {"cell": {"a": 7.708, "b": 3.794, "c": 10.316}, "sites": [["Li", "4c", 0.0086, 0.25, 0.1079], ["Gd", "4c", 0.3626, 0.25, 0.8639], ["Si", "4c", 0.2658, 0.25, 0.5687], ["Si", "4c", 0.3417, 0.25, 0.179]], "relaxed_in": "r²SCAN", "starting_structure": "a guess, made by putting other elements into another crystal's structure, and relaxing or resizing it with learned potentials"}, "values": {"magnetic_order": "ferromagnetic", "kind_of_order_is_decided_in_this_method": false, "net_moment_μB_per_formula_unit": 7.28, "magnetisation_T": 1.12, "site_moments_μB": {"Gd": 7.12, "Si2": -0.03}, "spin_polarisation_at_fermi_level_percent": 19, "list_of_orders": [{"order": "spins opposed in none of the Gd–Gd pairs at 3.79 Å, none at 4.00 Å and half at 4.51 Å", "energy_meV_per_magnetic_atom": -0.2}, {"order": "parallel spins", "energy_meV_per_magnetic_atom": 0}, {"order": "spins opposed in all of the Gd–Gd pairs at 3.79 Å, half at 4.00 Å and all at 4.51 Å", "energy_meV_per_magnetic_atom": 1.0}, {"order": "spins opposed in all of the Gd–Gd pairs at 3.79 Å, half at 4.00 Å and none at 4.51 Å", "energy_meV_per_magnetic_atom": 2.3}]}, "ground_state": {"method": "r²SCAN", "program": "dft", "energy_above_hull_meV_per_atom": 0}, "notes_on_the_results": {"notes": ["By their coarse meshes of k-points, the list's energies can be several meV off.", "The magnetic order is undecided, since the lowest states are too close to rank with confidence. One of them has opposed spins and no net moment, and the values are for another.", "This is the lowest state found from ten collinear starts. The list's distances and energies, per Gd, are from rougher runs with fewer k-points, on the structure relaxed from parallel spins. With the two compared states relaxed and with the full k-points, the best other state lies 1.4 meV per Gd higher. The list leaves out further states, from +4.5 up."]}}